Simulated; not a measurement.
{"formula": "CaIn2As2O7", "space_group": "R32", "property": "band gap", "method": {"name": "HSE06, without phonons or spin–orbit coupling, but for the values that name the coupling", "program": "dft"}, "structure": {"cell": {"a": 5.402, "c": 24.955}, "sites": [["Ca", "3a", 0, 0, 0], ["In", "6c", 0, 0, 0.4215], ["As", "6c", 0, 0, 0.2394], ["O", "3b", 0, 0, 0.5], ["O", "18f", -0.0022, 0.2864, 0.2748]], "relaxed_in": "r²SCAN", "starting_structure": "a guess, made by putting other elements into a known structure and scaling its cell"}, "values": {"band_gap_eV": 4.19, "gap_type": "direct", "valence_top_at": "Γ", "conduction_bottom_at": "Γ", "least_direct_gap_eV": 4.19, "band_gap_with_spin_orbit_eV": 4.19}, "ground_state": {"method": "r²SCAN", "program": "dft", "energy_above_hull_meV_per_atom": 154, "band_gap_eV": 3.24, "magnetic_order": "none"}, "notes_on_the_results": {"notes": ["Spin–orbit coupling doesn't change the gap in r²SCAN on this structure, and so is taken not to change HSE06's."], "on_the_method": {"known_error": "In our tests on crystals other than halides to which it gave 4 to 6 eV, HSE06 missed 14 measured band gaps by 0.4 eV on average, nearly always too narrow, and 28 edges of absorption by as much, either way."}}, "run_times": {"this_property": ["HSE06 single point with band energies (12 atoms, 36 k-points, bands at 3 k-points): 27 s on 16 vCPUs (AMD EPYC).", "r²SCAN+SOC single point with band energies (12 atoms, 49 k-points, with a search for the band edges over many further k-points): 30 s on 16 vCPUs (AMD EPYC).", "Together these used 15 vCPU-minutes.", "Of these, the runs added for a study of the band edges with spin–orbit coupling (methods run: r²SCAN+SOC) used 8.0 vCPU-minutes.", "A calculation may also rest on runs that weren't added for it."]}}